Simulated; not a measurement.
{"series": "Adsorption of the hydrides of Si, P, S and Cl on Ge(100)-(2×1), with one H on each dimer atom, beyond DFT", "what_changes": "the element", "about": "These values are gathered from the members' own records, and the series may have further members that aren't given here. A pair of members is compared in the methods that have both. The methods disagree on it if two put it in opposite orders, each by more than any stated margin, and it's otherwise too close to tell if one is within that margin. Signs are counted likewise. A percentage is null where the mean size is within the margin. Agreement between methods doesn't show that they're right.", "quantities": [{"quantity": "adsorption energy, in eV", "methods_and_checks": ["Plane-wave PAW DFT, with one adsorbate in a periodic slab's cell. A learned potential proposed the poses, r²SCAN+rVV10 relaxed the best, and the other functionals took its lowest structure, which they relaxed again on metals and left as it was elsewhere, so another form may be lower in them. Each value is for the lowest structure found in which the adsorbate stays whole, counted from the clean slab and the free adsorbate, and is negative for binding. A member that reacted in every start, or in effect in its lowest structure, is missing. Reactions weren't searched for and no barrier was calculated, so a member with no remark on a lower product may be only metastable too. Members can also differ in their cell, as each one's coverage shows, and unlike surfaces in their slab's thickness and in how fully they're ended. The methods beyond DFT are single points on r²SCAN+rVV10's structures. The RPA takes the whole slab and PBEsol's orbitals, and rSE adds renormalised single excitations. A CCSD(T)-corrected value is RPA+rSE's on the slab, or failing that r²SCAN+rVV10's, plus CCSD(T)'s difference from it on a capped cluster."], "members": [{"member": "SiH4", "note": "0.8 per nm²; no bond to the surface; in r²SCAN+rVV10 its class is unchecked against measurements; in RPA+rSE its class is unchecked against measurements", "RPA+rSE": -0.23, "RPA": -0.17, "r²SCAN+rVV10": -0.21, "rev-vdW-DF2": -0.2, "RPBE-D3": -0.19, "HSE06-D3": -0.32, "ωB97M-V": -0.28}, {"member": "H2S", "note": "0.8 per nm²; no bond to the surface; in r²SCAN+rVV10 its class is unchecked against measurements; in RPA+rSE its class is unchecked against measurements", "RPA+rSE": -0.24, "RPA": -0.17, "r²SCAN+rVV10": -0.22, "rev-vdW-DF2": -0.2, "RPBE-D3": -0.22, "HSE06-D3": -0.31, "ωB97M-V": -0.27}, {"member": "HCl", "note": "0.8 per nm²; no bond to the surface; in r²SCAN+rVV10 its class is unchecked against measurements; in RPA+rSE its class is unchecked against measurements", "RPA+rSE": -0.2, "RPA": -0.14, "r²SCAN+rVV10": -0.2, "rev-vdW-DF2": -0.18, "RPBE-D3": -0.19, "HSE06-D3": -0.25, "ωB97M-V": -0.22}], "agreement": {"margin": 0.05, "all methods": {"on_each_member's_sign": {"agree": 3, "disagree": 0}, "on_each_pair's_order": {"agree": 0, "disagree": 0, "too_close_to_tell": 3}}, "RPA against RPA+rSE": {"on_each_member's_sign": {"agree": 3, "disagree": 0}, "on_each_pair's_order": {"agree": 0, "disagree": 0, "too_close_to_tell": 3}, "mean_difference": 0.0633, "mean_absolute_difference_as_percent_of_the_mean_size": 28.4, "mean_absolute_difference_in_changes_between_members_as_percent_of_their_mean_size": null}, "r²SCAN+rVV10 against RPA+rSE": {"on_each_member's_sign": {"agree": 3, "disagree": 0}, "on_each_pair's_order": {"agree": 0, "disagree": 0, "too_close_to_tell": 3}, "mean_difference": 0.0133, "mean_absolute_difference_as_percent_of_the_mean_size": 6.0, "mean_absolute_difference_in_changes_between_members_as_percent_of_their_mean_size": null}, "rev-vdW-DF2 against RPA+rSE": {"on_each_member's_sign": {"agree": 3, "disagree": 0}, "on_each_pair's_order": {"agree": 0, "disagree": 0, "too_close_to_tell": 3}, "mean_difference": 0.03, "mean_absolute_difference_as_percent_of_the_mean_size": 13.4, "mean_absolute_difference_in_changes_between_members_as_percent_of_their_mean_size": null}, "RPBE-D3 against RPA+rSE": {"on_each_member's_sign": {"agree": 3, "disagree": 0}, "on_each_pair's_order": {"agree": 0, "disagree": 0, "too_close_to_tell": 3}, "mean_difference": 0.0233, "mean_absolute_difference_as_percent_of_the_mean_size": 10.4, "mean_absolute_difference_in_changes_between_members_as_percent_of_their_mean_size": null}, "HSE06-D3 against RPA+rSE": {"on_each_member's_sign": {"agree": 3, "disagree": 0}, "on_each_pair's_order": {"agree": 0, "disagree": 0, "too_close_to_tell": 3}, "mean_difference": -0.07, "mean_absolute_difference_as_percent_of_the_mean_size": 31.3, "mean_absolute_difference_in_changes_between_members_as_percent_of_their_mean_size": null}, "ωB97M-V against RPA+rSE": {"on_each_member's_sign": {"agree": 3, "disagree": 0}, "on_each_pair's_order": {"agree": 0, "disagree": 0, "too_close_to_tell": 3}, "mean_difference": -0.0333, "mean_absolute_difference_as_percent_of_the_mean_size": 14.9, "mean_absolute_difference_in_changes_between_members_as_percent_of_their_mean_size": null}}}]}